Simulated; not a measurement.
{"material": "Pm-3m MgPd(111) on P-3m1 Pd₃P₂S₈(0001)", "family": "metals on semiconductors and insulators", "design": {"substrate": "Pd3P2S8", "film": "MgPd", "fit": 1}, "method": "One abrupt interface between two stoichiometric slabs in vacuum, at 0 K, with the film strained to the substrate. Indices are on the axes of each space group's standard setting. Each crystal was relaxed beforehand in r²SCAN+rVV10 in VASP. The learned potential PET-MAD ranked its faces and endings, and with D3 chose the arrangement, and but for magnetic metals and some other magnets set the film's thinning and inner displacements and each slab's far face, which DFT holds as they are. r²SCAN+rVV10 in our DFT code (PAW, 480 eV, dipole correction) relaxed up to 6 Å on each side of the interface, and the same atoms of each slab alone, for up to three pairs of endings. The values are those of the pair with the highest work of separation less the cost of its two cuts, which is the potential's less what the bare slabs gain in DFT. Band edges are those of the unstrained bulk crystals in HSE06, plus any spin–orbit shift from r²SCAN in VASP, lined up by the atoms' potentials in each slab's middle, and followed to the interface along any field there.", "check_against_measurements": {"summary": "The barriers were compared with published measurements on 249 pairs, whatever face was measured and with a pair's two barriers related by its measured gap, and were 0.45 eV off for electrons and 0.53 for holes (root mean square), with the largest misses on wide gaps. Their differences between two substrates under one metal beat predicting none, though for electrons only narrowly without the gaps of over 5 eV, but those between two metals on one substrate didn't: they were 0.44 eV off against 0.38, though 70% of those measured at 0.2 eV or more had the right sign. The works were compared with those of 62 pairs, mostly from liquid drops on ceramics or glass and then raised by 28% (the median by which the solid metals' calculated surface energies exceed their liquids' measured surface tensions), and were 0.76 J/m² too high on average, most of all on nitrides, SiC and diamond, and their differences were worse than predicting none (1.04 against 0.54 J/m²). The dipole is unchecked. Where two metals' barriers were calculated to differ by 0.65 eV or more, the measured difference was typically a third of that, so a ranking of metals is the calculation's, and may not hold in real contacts. The 25 electron barriers that were calculated at 0.6 eV or less, with 1.5 eV or more for holes, were 0.5 eV too low on average. About a fifth of the library was added after this comparison: most of its magnets, ordered alloys and semimetals, every crystal of over 24 atoms, and those with Pr, Nd or a noble gas. Eleven electron barriers with those metals, seven of them Cr's, were then 0.77 eV off, or 0.43 without Cr on BN, which was 2.2 eV too low. Three more were stopped unfinished.", "properties": {"electron barrier": {"bar": "missed, with an error in a change of substrate of 0.63 eV, against a bar of 0.40 and 1.31 for predicting no change", "least_change_taken_as_resolved": "0.65 eV"}, "hole barrier": {"bar": "missed, with an error in a change of substrate of 0.80 eV, against a bar of 0.40 and 1.71 for predicting no change", "least_change_taken_as_resolved": "0.8 eV"}}, "failed": {"a barrier's change between two metals on one substrate": "an error of 0.44 eV, against a bar of 0.40 and 0.38 for predicting no change", "work of separation": "an error in a change of 1.04 J/m², against a bar of 0.45 and 0.54 for predicting no change"}}, "known_limit": "Against measurements of liquid metals on crystals with a gap, this method's works of separation did worse than predicting no change. They are those of ideal, clean faces, and can be many times the measured ones, above all on diamond, SiC and nitrides.", "warnings": ["Nothing tests how far the two crystals would react in time, or whether this interface could be grown. Other faces, endings or oxygen contents can give very different values."], "substrate": {"formula": "Pd3P2S8", "space_group": "P-3m1", "lattice_lengths_A": [6.863, 6.863, 7.261], "face": "(0001)", "cells_in_the_ending": 1, "outer_planes_before_relaxing": "S, P at 1.9 Å, S₃ at 3.0 Å", "on_the_relaxed_bare_face": "each element's outermost atom lies at a depth of 0.0 Å for S, 1.9 Å for P and 4.3 Å for Pd", "hse06_gap_eV": 2.52, "r2scan_rvv10_gap_without_spin_orbit_coupling_eV": 1.69, "spin_orbit_coupling_included": true, "bare_ionisation_energy_eV": 7.01, "bare_electron_affinity_eV": 4.49}, "film": {"formula": "MgPd", "space_group": "Pm-3m", "lattice_lengths_A": [3.142, 3.142, 3.142], "face": "(111)", "cells_in_the_ending": 1, "outer_planes_before_relaxing": "Pd, Mg at 0.9 Å, Pd at 1.8 Å, Mg at 2.7 Å", "on_the_relaxed_bare_face": "each element's outermost atom lies at a depth of 0.0 Å for Pd and 0.6 Å for Mg", "note": "The lattice lengths are the unstrained crystal's, and the bare levels the strained film's.", "bare_work_function_eV": 4.43}, "fit": "7 cells of MgPd(111) on 3 of Pd₃P₂S₈(0001), with [2-31] along [1-100], in 122.4 Å² and 215 atoms; the film is strained by +1.1% and +1.1% in the plane and −0.4% along its normal", "values": {"electron_barrier_eV": 0.45, "hole_barrier_eV": 2.07, "work_of_separation_J_per_m2": 0.45, "shortest_distance_across_A": 2.39, "interface_dipole_eV": -0.51}, "standard_errors": {}, "definitions": {"electron_barrier_eV": "The substrate's conduction edge less the Fermi level.", "hole_barrier_eV": "The Fermi level less the substrate's valence edge.", "work_of_separation_J_per_m2": "The energy to part the interface into two relaxed slabs, with the film still strained.", "shortest_distance_across_A": "The shortest distance between an atom of the substrate and one of the film.", "interface_dipole_eV": "How far joining raises the film's levels against the substrate's, from where a common vacuum level puts them."}, "search": ["the learned potential PET-MAD, with D3's dispersion, relaxed 32 placings of 2 pairs of endings, and has a work of separation of 0.77 J/m² for this one", "Pd₃P₂S₈ ends, before relaxing and in one cell of its face, in S, P at 1.9 Å, S₃ at 3.0 Å", "MgPd ends, before relaxing and in one cell of its face, in Pd, Mg at 0.9 Å, Pd at 1.8 Å, Mg at 2.7 Å"], "other_endings": ["in the same DFT with MgPd ending in Mg, Pd at 0.9 Å, Mg at 1.8 Å, Pd at 2.7 Å, which ranks 0.05 J/m² behind: electron barrier 0.49 eV, hole barrier 2.03 eV, dipole −1.53 eV and work of separation 0.40 J/m², with a bare work function of 3.45 eV for MgPd and Pd–S nearest across (its joined cell's furthest atom, of S, moved 0.54 Å)"], "bonding": "shortest distance across 2.39 Å (Pd–S, the film's atom first); contacts within 1.17 times their covalent radii and 0.7 Å of both atoms' shortest: Pd–S 4.9 per nm² at 2.39–2.51 Å, Mg–S 2.5 per nm² at 2.63 Å", "structure": {"cell_A": [[0.0, 11.887, 0.0], [-10.295, -5.944, 0.0], [0.0, 0.0, 50.4]], "symbols": "S P S S S Pd Pd Pd S S S P S S P S S S Pd Pd Pd S S S P S S P S S S Pd Pd Pd S S S P S S P S S S Pd Pd Pd S S S P S S P S S S Pd Pd Pd S S S P S S P S S S Pd Pd Pd S S S P S S P S S S Pd Pd Pd S S S P S S P S S S Pd Pd Pd S S S P S S P S S S Pd Pd Pd S S S P S Mg Pd Mg Pd Mg Pd Mg Pd Mg Pd Mg Pd Mg Pd Mg Pd Mg Pd Mg Pd Mg Pd Mg Pd Mg Pd Mg Pd Mg Pd Mg Pd Mg Pd Mg Pd Mg Pd Mg Pd Mg Pd Mg Pd Mg Pd Mg Pd Mg Pd Mg Pd Mg Pd Mg Pd Mg Pd Mg Pd Mg Pd Mg Pd Mg Pd Mg Pd Mg Pd Mg Pd Mg Pd Mg Pd Mg Pd Mg Pd Mg Pd Mg Pd Mg Pd Mg Pd Mg Pd Mg Pd Mg Pd Mg Pd Mg Pd", "substrate_atoms": 117, "positions_from_the_learned_potential_A": [[-3.44, 1.98, 7.4], [-3.43, 1.99, 9.3], [-3.43, 3.82, 10.37], [-5.02, 1.07, 10.37], [-1.85, 1.07, 10.37], [-1.71, 2.98, 11.73], [-5.15, 2.98, 11.72], [-6.87, 5.94, 11.72], [-6.86, 2.13, 13.08], [-5.28, 4.88, 13.07], [-8.45, 4.88, 13.08], [-6.86, 3.96, 14.14], [-3.43, 1.98, 14.66], [-6.86, 3.96, 16.04], [-3.43, 1.98, 16.57], [-3.43, 3.81, 17.62], [-5.02, 1.07, 17.62], [-1.85, 1.07, 17.62], [-1.72, 2.97, 18.98], [-5.15, 2.97, 18.98], [-6.86, 5.94, 18.98], [-6.86, 2.13, 20.34], [-5.28, 4.88, 20.34], [-8.45, 4.88, 20.34], [-6.86, 3.96, 21.4], [-3.43, 1.98, 21.92], [-6.86, 3.96, 23.3], [-3.43, 1.98, 23.83], [-3.43, 3.81, 24.9], [-5.02, 1.07, 24.89], [-1.85, 1.06, 24.9], [-1.75, 2.94, 26.26], [-5.11, 2.96, 26.26], [-6.85, 5.98, 26.22], [-6.8, 2.17, 27.77], [-5.15, 4.95, 27.5], [-8.44, 4.94, 27.66], [-6.74, 4.12, 28.53], [-6.46, 4.69, 30.49], [-6.87, 7.92, 7.4], [-6.86, -3.96, 9.3], [-6.86, -2.13, 10.37], [-8.45, -4.87, 10.37], [-5.28, 7.01, 10.37], [-5.15, -2.97, 11.73], [-8.58, -2.97, 11.72], [-0.0, 5.94, 11.72], [-10.29, -3.81, 13.08], [-8.71, -1.06, 13.07], [-1.59, 4.88, 13.08], [-10.29, -1.98, 14.14], [-6.86, -3.96, 14.66], [-10.29, -1.98, 16.04], [-6.86, -3.96, 16.57], [-6.86, -2.13, 17.62], [-8.45, 7.01, 17.62], [-5.28, 7.01, 17.62], [-5.15, -2.97, 18.98], [-8.58, -2.97, 18.98], [-0.0, 5.94, 18.98], [-0.0, 2.13, 20.34], [-8.71, -1.07, 20.34], [-1.59, 4.88, 20.34], [-10.29, -1.98, 21.4], [-6.86, -3.96, 21.92], [-10.29, -1.98, 23.3], [-6.86, -3.96, 23.83], [-6.88, -2.13, 24.86], [-8.45, 6.99, 24.86], [-5.27, 7.01, 24.87], [-5.2, -2.98, 26.22], [-8.55, -3.01, 26.22], [-0.0, 5.94, 26.35], [-0.0, 1.98, 27.49], [-8.66, -1.12, 27.67], [-1.58, 4.8, 27.77], [-10.23, -2.18, 28.53], [-9.88, -2.72, 30.49], [-0.0, 7.92, 7.4], [-10.29, 1.99, 9.3], [-10.29, 3.82, 10.37], [-1.59, 7.01, 10.37], [-8.71, 1.07, 10.37], [-8.58, 2.98, 11.73], [-1.72, 8.92, 11.72], [-3.43, 0.0, 11.72], [-3.43, 8.07, 13.08], [-1.85, -1.06, 13.07], [-5.02, -1.06, 13.08], [-3.43, 9.91, 14.14], [-0.0, 7.92, 14.66], [-3.43, 9.91, 16.04], [-0.0, 7.92, 16.57], [-0.0, 9.76, 17.62], [-1.59, 7.01, 17.62], [-8.71, 1.07, 17.62], [-8.58, 2.97, 18.98], [-1.72, 8.92, 18.98], [-3.43, 0.0, 18.98], [-3.43, 8.07, 20.34], [-1.85, -1.07, 20.34], [-5.02, -1.07, 20.34], [-3.43, 9.91, 21.4], [-0.0, 7.92, 21.92], [-3.43, 9.91, 23.3], [-0.0, 7.92, 23.83], [-10.29, 3.79, 25.0], [-1.57, 7.03, 25.0], [-8.73, 1.07, 25.0], [-8.58, 2.96, 26.35], [-1.71, 8.92, 26.35], [-3.45, 0.04, 26.26], [-3.49, 8.06, 27.67], [-1.92, -1.03, 27.77], [-5.15, -1.0, 27.49], [-3.64, -1.95, 28.53], [-4.28, -2.0, 30.49], [-1.49, 3.66, 43.0], [-9.83, -0.59, 41.98], [-1.98, 6.2, 41.25], [-1.49, 3.66, 40.3], [-9.83, -0.59, 39.38], [-1.98, 6.21, 38.51], [-1.49, 3.66, 37.62], [-9.83, -0.59, 36.72], [-1.99, 6.2, 35.8], [-1.48, 3.66, 34.91], [-9.84, -0.57, 34.08], [-1.99, 6.25, 33.07], [-1.6, 3.76, 32.15], [-9.78, -0.56, 31.56], [-7.38, -1.44, 43.0], [-5.42, 0.26, 41.98], [-7.87, 1.11, 41.25], [-7.38, -1.44, 40.3], [-5.41, 0.26, 39.38], [-7.87, 1.11, 38.51], [-7.38, -1.44, 37.62], [-5.41, 0.26, 36.72], [-7.86, 1.11, 35.8], [-7.38, -1.43, 34.94], [-5.41, 0.28, 34.04], [-7.88, 1.08, 33.07], [-7.37, -1.43, 32.18], [-5.34, 0.12, 31.52], [-8.85, 6.2, 43.0], [-6.89, 7.9, 41.98], [-9.34, -3.14, 41.25], [-8.85, 6.2, 40.3], [-6.88, 7.9, 39.38], [-9.34, -3.13, 38.51], [-8.85, 6.21, 37.62], [-6.89, 7.9, 36.72], [-9.34, -3.14, 35.85], [-8.84, 6.21, 34.94], [-6.88, 7.91, 34.1], [-9.29, -3.14, 33.22], [-8.84, 6.21, 32.18], [-6.87, 7.91, 31.58], [-2.97, -0.59, 43.0], [-1.0, 1.11, 41.98], [-3.46, 1.96, 41.25], [-2.96, -0.59, 40.3], [-1.0, 1.11, 39.38], [-3.45, 1.96, 38.51], [-2.96, -0.59, 37.62], [-1.0, 1.11, 36.72], [-3.45, 1.96, 35.79], [-2.97, -0.59, 34.91], [-1.01, 1.11, 34.04], [-3.45, 1.97, 33.06], [-2.82, -0.53, 32.15], [-0.91, 1.25, 31.52], [-4.44, 7.05, 43.0], [-2.47, 8.75, 41.98], [-4.93, -2.29, 41.25], [-4.43, 7.05, 40.3], [-2.47, 8.75, 39.38], [-4.92, -2.29, 38.51], [-4.43, 7.06, 37.62], [-2.47, 8.75, 36.72], [-4.92, -2.28, 35.85], [-4.43, 7.06, 34.94], [-2.45, 8.77, 34.08], [-4.95, -2.31, 33.22], [-4.43, 7.05, 32.18], [-2.48, 8.7, 31.56], [-5.91, 2.81, 43.0], [-3.95, 4.51, 41.98], [-6.4, 5.35, 41.25], [-5.91, 2.81, 40.3], [-3.94, 4.51, 39.38], [-6.4, 5.36, 38.51], [-5.91, 2.81, 37.62], [-3.94, 4.51, 36.72], [-6.39, 5.35, 35.85], [-5.9, 2.83, 34.91], [-3.93, 4.51, 34.05], [-6.4, 5.4, 33.23], [-5.92, 2.67, 32.15], [-4.11, 4.52, 31.52], [-0.02, 7.9, 43.0], [-8.36, 3.66, 41.98], [-0.51, 10.45, 41.25], [-0.02, 7.9, 40.3], [-8.36, 3.66, 39.38], [-0.51, 10.45, 38.51], [-0.02, 7.9, 37.62], [-8.36, 3.66, 36.72], [-0.51, 10.46, 35.8], [-0.02, 7.91, 34.95], [-8.35, 3.64, 34.08], [-0.47, 10.45, 33.07], [-0.01, 7.91, 32.18], [-8.38, 3.7, 31.56]], "relaxed_positions_A": [[-3.44, 1.98, 7.4], [-3.43, 1.99, 9.3], [-3.43, 3.82, 10.37], [-5.02, 1.07, 10.37], [-1.85, 1.07, 10.37], [-1.71, 2.98, 11.73], [-5.15, 2.98, 11.72], [-6.87, 5.94, 11.72], [-6.86, 2.13, 13.08], [-5.28, 4.88, 13.07], [-8.45, 4.88, 13.08], [-6.86, 3.96, 14.14], [-3.43, 1.98, 14.66], [-6.86, 3.96, 16.04], [-3.43, 1.98, 16.57], [-3.43, 3.81, 17.62], [-5.02, 1.07, 17.62], [-1.85, 1.07, 17.62], [-1.72, 2.97, 18.98], [-5.15, 2.97, 18.98], [-6.86, 5.94, 18.98], [-6.86, 2.13, 20.34], [-5.28, 4.88, 20.34], [-8.45, 4.88, 20.34], [-6.86, 3.96, 21.4], [-3.43, 1.98, 21.92], [-6.86, 3.96, 23.3], [-3.43, 1.98, 23.83], [-3.45, 3.82, 24.86], [-5.02, 1.05, 24.86], [-1.83, 1.07, 24.86], [-1.75, 2.96, 26.23], [-5.12, 2.95, 26.23], [-6.85, 5.97, 26.21], [-6.8, 2.14, 27.73], [-5.18, 4.92, 27.49], [-8.41, 4.91, 27.67], [-6.73, 4.07, 28.58], [-6.41, 4.55, 30.51], [-6.87, 7.92, 7.4], [-6.86, -3.96, 9.3], [-6.86, -2.13, 10.37], [-8.45, -4.87, 10.37], [-5.28, 7.01, 10.37], [-5.15, -2.97, 11.73], [-8.58, -2.97, 11.72], [-0.0, 5.94, 11.72], [-10.29, -3.81, 13.08], [-8.71, -1.06, 13.07], [-1.59, 4.88, 13.08], [-10.29, -1.98, 14.14], [-6.86, -3.96, 14.66], [-10.29, -1.98, 16.04], [-6.86, -3.96, 16.57], [-6.86, -2.13, 17.62], [-8.45, 7.01, 17.62], [-5.28, 7.01, 17.62], [-5.15, -2.97, 18.98], [-8.58, -2.97, 18.98], [0.0, 5.94, 18.98], [0.0, 2.13, 20.34], [-8.71, -1.07, 20.34], [-1.59, 4.88, 20.34], [-10.29, -1.98, 21.4], [-6.86, -3.96, 21.92], [-10.29, -1.98, 23.3], [-6.86, -3.96, 23.83], [-6.87, -2.12, 24.85], [-8.46, 7.0, 24.84], [-5.26, 7.01, 24.84], [-5.18, -2.98, 26.21], [-8.57, -2.99, 26.2], [-0.01, 5.94, 26.32], [-0.01, 2.02, 27.48], [-8.7, -1.12, 27.67], [-1.61, 4.82, 27.72], [-10.27, -2.15, 28.58], [-10.0, -2.69, 30.5], [-0.0, 7.92, 7.4], [-10.29, 1.99, 9.3], [-10.29, 3.82, 10.37], [-1.59, 7.01, 10.37], [-8.71, 1.07, 10.37], [-8.58, 2.98, 11.73], [-1.72, 8.92, 11.72], [-3.43, 0.0, 11.72], [-3.43, 8.07, 13.08], [-1.85, -1.06, 13.07], [-5.02, -1.06, 13.08], [-3.43, 9.91, 14.14], [0.0, 7.92, 14.66], [-3.43, 9.91, 16.04], [0.0, 7.92, 16.57], [0.0, 9.76, 17.62], [-1.59, 7.01, 17.62], [-8.71, 1.07, 17.62], [-8.58, 2.97, 18.98], [-1.72, 8.92, 18.98], [-3.43, 0.0, 18.98], [-3.43, 8.07, 20.34], [-1.85, -1.07, 20.34], [-5.02, -1.07, 20.34], [-3.43, 9.91, 21.4], [0.0, 7.92, 21.92], [-3.43, 9.91, 23.3], [0.0, 7.92, 23.83], [-10.29, 3.8, 24.95], [-1.58, 7.03, 24.95], [-8.73, 1.06, 24.95], [-8.57, 2.96, 26.32], [-1.72, 8.93, 26.33], [-3.43, 0.03, 26.23], [-3.48, 8.08, 27.67], [-1.89, -1.03, 27.74], [-5.11, -1.0, 27.49], [-3.6, -1.93, 28.58], [-4.21, -1.9, 30.51], [-1.49, 3.66, 43.08], [-9.82, -0.59, 42.06], [-1.98, 6.2, 41.33], [-1.49, 3.66, 40.38], [-9.82, -0.59, 39.46], [-1.98, 6.2, 38.59], [-1.49, 3.66, 37.7], [-9.82, -0.59, 36.8], [-1.98, 6.2, 35.88], [-1.48, 3.66, 34.98], [-9.84, -0.57, 34.14], [-1.99, 6.26, 33.15], [-1.63, 3.79, 32.22], [-9.7, -0.59, 31.6], [-7.37, -1.44, 43.08], [-5.41, 0.26, 42.06], [-7.86, 1.11, 41.33], [-7.37, -1.44, 40.38], [-5.41, 0.26, 39.46], [-7.86, 1.11, 38.59], [-7.37, -1.44, 37.7], [-5.41, 0.26, 36.8], [-7.86, 1.11, 35.88], [-7.37, -1.43, 35.01], [-5.39, 0.26, 34.1], [-7.9, 1.09, 33.16], [-7.31, -1.4, 32.27], [-5.28, 0.11, 31.54], [-8.84, 6.2, 43.08], [-6.88, 7.9, 42.06], [-9.33, -3.14, 41.33], [-8.84, 6.2, 40.38], [-6.88, 7.9, 39.46], [-9.33, -3.14, 38.59], [-8.84, 6.21, 37.7], [-6.88, 7.9, 36.8], [-9.33, -3.14, 35.9], [-8.84, 6.2, 35.01], [-6.88, 7.91, 34.17], [-9.29, -3.09, 33.25], [-8.89, 6.26, 32.26], [-6.89, 7.92, 31.67], [-2.96, -0.59, 43.08], [-1.0, 1.11, 42.06], [-3.45, 1.96, 41.33], [-2.96, -0.59, 40.38], [-1.0, 1.11, 39.46], [-3.45, 1.96, 38.59], [-2.96, -0.59, 37.7], [-1.0, 1.11, 36.8], [-3.45, 1.96, 35.86], [-2.94, -0.59, 34.98], [-0.99, 1.13, 34.09], [-3.45, 1.97, 33.13], [-2.77, -0.52, 32.22], [-0.92, 1.31, 31.53], [-4.43, 7.05, 43.08], [-2.47, 8.75, 42.06], [-4.92, -2.29, 41.33], [-4.43, 7.05, 40.38], [-2.47, 8.75, 39.46], [-4.92, -2.29, 38.59], [-4.43, 7.05, 37.7], [-2.47, 8.75, 36.8], [-4.92, -2.28, 35.9], [-4.42, 7.06, 35.01], [-2.44, 8.77, 34.13], [-4.91, -2.33, 33.25], [-4.45, 7.0, 32.26], [-2.54, 8.66, 31.59], [-5.9, 2.81, 43.08], [-3.94, 4.51, 42.06], [-6.39, 5.35, 41.33], [-5.9, 2.81, 40.38], [-3.94, 4.51, 39.46], [-6.39, 5.35, 38.59], [-5.9, 2.81, 37.7], [-3.94, 4.51, 36.8], [-6.39, 5.36, 35.9], [-5.91, 2.81, 34.98], [-3.95, 4.5, 34.1], [-6.44, 5.38, 33.25], [-5.93, 2.62, 32.23], [-4.13, 4.49, 31.54], [-0.02, 7.9, 43.08], [-8.35, 3.66, 42.06], [-0.51, 10.45, 41.33], [-0.02, 7.9, 40.38], [-8.35, 3.66, 39.46], [-0.51, 10.45, 38.59], [-0.02, 7.9, 37.7], [-8.35, 3.66, 36.8], [-0.51, 10.46, 35.88], [-0.02, 7.9, 34.99], [-8.35, 3.64, 34.14], [-0.46, 10.44, 33.15], [-0.02, 7.92, 32.15], [-8.39, 3.78, 31.61]], "largest_force_eV_per_A": 0.032}, "run_times": ["structure search with the learned potential PET-MAD and D3 (215 atoms): 402 s on 16 vCPUs (AMD EPYC).", "r²SCAN+rVV10 potentials and edges of a bulk crystal in our DFT code (13 atoms): 12 s on 16 vCPUs (Intel Xeon).", "HSE06 band edges of a bulk crystal in our DFT code (13 atoms): 12 s on 16 vCPUs (AMD EPYC).", "r²SCAN+rVV10 relaxation of a slab in our DFT code, 5 runs (98 to 215 atoms): 94 to 970 s each on 16 vCPUs (Intel Xeon).", "r²SCAN+rVV10 single point of a slab in our DFT code, 2 runs (215 atoms): 746 to 970 s each on 60 vCPUs (Intel Xeon).", "r²SCAN+rVV10 single point of a slab in our DFT code, 3 runs (98 to 117 atoms): 195 to 242 s each on 16 vCPUs (AMD EPYC, Intel Xeon)."]}